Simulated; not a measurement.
{"series": "added HCl, on GaN(0001), with OH on three in four of the top Ga atoms and H₂O on the rest", "what_changes": "the coverage", "about": "These values are gathered from the members' own records, and the series may have further members that aren't given here. A pair of members is compared in the methods that have both. The methods disagree on it if two put it in opposite orders, each by more than any stated margin, and it's otherwise too close to tell if one is within that margin. Signs are counted likewise. A percentage is null where the mean size is within the margin. Agreement between methods doesn't show that they're right.", "quantities": [{"quantity": "the mean energy of HCl(g) → HCl(surface, split or whole), in eV"}, {"quantity": "the rise of the vacuum level over the slab's inside, in eV", "methods_and_checks": [{"for": ["1.0 per nm², or 1/12 for each (1×1) cell of the unreconstructed face"], "about": "r²SCAN+rVV10, on the lowest structures that a search on learned potentials and DFT's relaxations found. A mean or a change counts from the starting surface. RPBE, rev-vdW-DF2 and HSE06 are single points on the r²SCAN+rVV10 structures and lattice, and of those only rev-vdW-DF2 has dispersion. The cell keeps the untreated lattice, so a modified layer can be strained. Energies have no zero-point, thermal or spin–orbit terms, and none is a barrier. These values haven't been checked against measurements. "}, {"for": ["1.9 per nm², or 1/6 for each (1×1) cell of the unreconstructed face", "3.8 per nm², or 1/3 for each (1×1) cell of the unreconstructed face", "5.7 per nm², or 1/2 for each (1×1) cell of the unreconstructed face", "7.6 per nm², or 2/3 for each (1×1) cell of the unreconstructed face"], "about": "r²SCAN+rVV10, on the lowest structures that a search on learned potentials and DFT's relaxations found. A mean or a change counts from the starting surface. RPBE, rev-vdW-DF2 and HSE06 are single points on the r²SCAN+rVV10 structures and lattice, and of those only rev-vdW-DF2 has dispersion. The cell keeps the untreated lattice, so a modified layer can be strained. Energies have no zero-point, thermal or spin–orbit terms, and none is a barrier. These values haven't been checked against measurements. A rebuilt layer's shift of levels depends on the structure that its search ended in, which all the methods share. In 76 such layers a second search moved it by a mean 22% (0.24 eV) in r²SCAN+rVV10, and by up to 2 eV, with a change of sign. It moved 78 plain overlayers' shifts by a mean 4%, and seven of those by 0.05 to 0.5 eV."}], "members": [{"member": "1.0 per nm², or 1/12 for each (1×1) cell of the unreconstructed face", "note": "Its own record lists a doubt.", "RPBE": 0.17, "rev-vdW-DF2": 0.17, "HSE06": 0.17}, {"member": "1.9 per nm², or 1/6 for each (1×1) cell of the unreconstructed face", "note": "Its own record lists a doubt.", "RPBE": 0.42, "rev-vdW-DF2": 0.4}, {"member": "3.8 per nm², or 1/3 for each (1×1) cell of the unreconstructed face", "note": "Its own record lists a doubt.", "RPBE": 0.33, "rev-vdW-DF2": 0.29}, {"member": "5.7 per nm², or 1/2 for each (1×1) cell of the unreconstructed face", "note": "Its own record lists a doubt.", "RPBE": 1.38, "rev-vdW-DF2": 1.31, "HSE06": 1.42}, {"member": "7.6 per nm², or 2/3 for each (1×1) cell of the unreconstructed face", "note": "Its own record lists a doubt.", "RPBE": 1.28, "rev-vdW-DF2": 1.2, "HSE06": 1.33}]}, {"quantity": "the energy to take off NH₃(g), in eV", "methods_and_checks": ["r²SCAN+rVV10. Each value is one local removal from the lowest structure that a search found, with ligands from within 5 Å. What stays behind was only relaxed, so a value is an upper bound, and can jump by several eV between members with the atom that was within reach and how well its hole heals. All the methods share those structures, so their agreement doesn't make such a jump a trend in etching. None has been checked against a measurement. RPBE, rev-vdW-DF2 and HSE06 are single points on the r²SCAN+rVV10 structures and lattice, and of those only rev-vdW-DF2 has dispersion. The cell keeps the untreated lattice, so a modified layer can be strained. Energies have no zero-point, thermal or spin–orbit terms, and none is a barrier."], "members": [{"member": "1.0 per nm², or 1/12 for each (1×1) cell of the unreconstructed face", "note": "Bonds cut: 4 Ga–N and 3 O–H. It had none of its 3 ligands, and took 3 from other atoms. Its own record lists a doubt.", "RPBE": 0.95, "rev-vdW-DF2": 1.53, "HSE06": 1.45}, {"member": "1.9 per nm², or 1/6 for each (1×1) cell of the unreconstructed face", "note": "Bonds cut: 1 Ga–N. It had 3 of its 3 ligands already. Its own record lists a doubt.", "RPBE": 0.37, "rev-vdW-DF2": 0.94, "HSE06": 0.75}, {"member": "3.8 per nm², or 1/3 for each (1×1) cell of the unreconstructed face", "note": "Bonds cut: 1 Ga–N. It had 3 of its 3 ligands already. Its own record lists a doubt.", "RPBE": 0.8, "HSE06": 1.15}, {"member": "5.7 per nm², or 1/2 for each (1×1) cell of the unreconstructed face", "note": "Bonds cut: 1 Ga–N. It had 3 of its 3 ligands already. Its own record lists a doubt.", "RPBE": 0.91, "rev-vdW-DF2": 1.43, "HSE06": 1.27}, {"member": "7.6 per nm², or 2/3 for each (1×1) cell of the unreconstructed face", "note": "Bonds cut: 1 N–H. It had 3 of its 3 ligands already. Its own record lists a doubt.", "RPBE": 1.37, "rev-vdW-DF2": 1.67, "HSE06": 1.61}]}, {"quantity": "the energy to take off GaCl₃(g), in eV", "methods_and_checks": ["r²SCAN+rVV10. Each value is one local removal from the lowest structure that a search found, with ligands from within 5 Å. What stays behind was only relaxed, so a value is an upper bound, and can jump by several eV between members with the atom that was within reach and how well its hole heals. All the methods share those structures, so their agreement doesn't make such a jump a trend in etching. None has been checked against a measurement. RPBE, rev-vdW-DF2 and HSE06 are single points on the r²SCAN+rVV10 structures and lattice, and of those only rev-vdW-DF2 has dispersion. The cell keeps the untreated lattice, so a modified layer can be strained. Energies have no zero-point, thermal or spin–orbit terms, and none is a barrier."], "members": [{"member": "3.8 per nm², or 1/3 for each (1×1) cell of the unreconstructed face", "note": "Bonds cut: 3 Ga–O and 1 Ga–Cl. It had 1 of its 3 ligands, and took 2 from other atoms. Its own record lists a doubt.", "RPBE": 2.46, "rev-vdW-DF2": 4.24, "HSE06": 3.8}, {"member": "5.7 per nm², or 1/2 for each (1×1) cell of the unreconstructed face", "note": "Bonds cut: 4 Ga–O and 1 Ga–Cl. It had 2 of its 3 ligands, and took 1 from other atoms. Its own record lists a doubt.", "RPBE": 1.36, "rev-vdW-DF2": 3.2, "HSE06": 2.77}, {"member": "7.6 per nm², or 2/3 for each (1×1) cell of the unreconstructed face", "note": "Bonds cut: 4 Ga–O and 1 Ga–Cl. It had 2 of its 3 ligands, and took 1 from other atoms. Its own record lists a doubt.", "RPBE": 1.0, "rev-vdW-DF2": 3.07, "HSE06": 2.5}]}]}